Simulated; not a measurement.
{"reaction": "MoO2Br2 + Si2H6 → MoO2(SiH3)Br + SiH3Br", "what": "Silylation in the gas: Br on Mo changes places with SiH3 on the Si of Si2H6.", "about": "One reaction of two uncharged molecules in the gas. The first is a precursor for atomic layer or chemical vapour deposition, a fragment of one or the product of its earlier exchanges, and the other a co-reactant, etchant, by-product or radical that it may meet. Such reactions run where doses overlap, and are only analogues of those on a surface. The reaction was listed by rule, so the same pair may react faster in another way, and its molecules may never have been made. Each is taken as a monomer, though some, such as BH3 and many of Al's, dimerise. Formulas show which atoms are joined, and no multiple bonds.", "method": {"program": "PySCF 2.15.1, in Gaussian basis sets with density fitting. Elements beyond Kr have scalar-relativistic core potentials, and lighter ones no relativity.", "search": "The learned potential OrbMol-v2 searched each molecule's shapes, conformers and spins. It sought the path from random guesses with the bonds half made, and by drawing the free molecules together, and followed each saddle down on both sides. Isomers of one complex are taken to interconvert freely.", "structures": "The lowest few forms of each molecule and the lowest path's saddles were relaxed in ωB97X-D3(BJ), in def2-TZVP with def2-SVP on C and H. So were that path's intermediates, and the reactants' complex and the deepest one where the potential binds them by over 34 kJ/mol, in one whole spin. That functional also gave the harmonic vibrations (by finite differences), the dipoles, the Mayer bond orders and the Hirshfeld charges, whose free atoms are spherical, spin-restricted Hartree–Fock ones.", "energies": "Single points on those structures in def2-TZVPD, with no counterpoise correction. ωB97M-V is the main method, and each molecule has the spin that is lowest in it. Open shells are unrestricted, and so is a singlet saddle, pair's complex or molecule with a partly filled d shell, where ωB97X-D3(BJ) finds that lower. Those states were tested for stability only in that functional, from which the others start. The d⁰ molecules of Cr, Ru and Os were tested too, unless a doubt says otherwise, but are taken as open shells only where all four functionals prefer that by 8 kJ/mol or more, since exact exchange favours it. Other singlet molecules are restricted and untested. r²SCAN has no exact exchange, and usually puts barriers too low. Spin–orbit coupling is left out, but for the levels of free O, OH and halogen atoms, which are from separate first-order PBE0 runs in our DFT code.", "CCSD(T)": "On restricted Hartree–Fock orbitals with a frozen core, in def2-TZVPP, plus MP2's change on going to def2-QZVPP. It isn't extrapolated to a complete basis. Transition metals' outer s and p shells, and the d shells of Ga to Br and In to I, are correlated in these valence bases with no counterpoise correction, which overbinds their saddles and complexes (by up to 26 kJ/mol, or 39%, in a few tests in MP2).", "thermal_terms": "Ideal gases at 1 bar, of rigid rotors with unscaled harmonic vibrations, each in one conformer. The entropy of modes under about 100 cm⁻¹ is damped by Grimme's formula. All the methods share these terms."}, "known_errors": ["Against measurements on small molecules, ωB97M-V missed three of our five marks. Its reaction enthalpies are off by 7 kJ/mol on average (8%) in 27 cases with no transition metal, which passed, and by 20 (24%) in 14 with one, which missed. Its 16 rates of abstraction are off threefold on average, which passed. Its 12 other rates are off twentyfold, and their changes between like cases by 106%, which missed. The worst are its only two of transition metals: Ti(NMe2)4 with NH3 is ten million times too slow, for no known reason, and Fe(CO)4 with H2, which changes spin, 20,000 times too fast. Its 20 activation energies are off by 7 kJ/mol (42%), which missed. In that order CCSD(T), which lacks that Ti case, is off by 6%, 16%, elevenfold, eightfold and 21%. Four more cases have no calculated rate. Nearly all the rates are of silanes and germanes, and none is of Mo, W, Ru, Rh or Ir, nor of an exchange between centres, a silylation, an addition to an oxo or a transfer of O.", "In 47 random cases with a rate, most of them small, a separate search from other random starts gave one over ten times higher in 1 (2%), by 300,000 times, and over ten times lower in 2.", "DFT refines only the potential's lowest saddle for a stage, unless that fails. "], "molecules": {"MoO2Br2": {"spin": "singlet", "reacting_bonds": ["Mo–Br 2.38 Å, order 1.03"], "charges_e": ["Mo +0.83"], "dipole_D": 1.25, "symmetry_number": 2}, "Si2H6": {"spin": "singlet", "reacting_bonds": ["Si–Si 2.33 Å, order 0.95"], "charges_e": ["Si +0.20"], "dipole_D": 0.0, "symmetry_number": 6}, "MoO2(SiH3)Br": {"spin": "singlet", "reacting_bonds": ["Mo–Si 2.55 Å, order 0.94"], "charges_e": ["Mo +0.75"], "dipole_D": 1.87, "symmetry_number": 1}, "SiH3Br": {"spin": "singlet", "reacting_bonds": ["Si–Br 2.21 Å, order 1.13"], "charges_e": ["Si +0.31"], "dipole_D": 1.37, "symmetry_number": 3}}, "reaction_enthalpy_at_298_K_kJ_mol": {"ωB97M-V": 21.0, "PW6B95-D3(BJ)": 32.1, "PBE0-D3(BJ)": 35.2, "r²SCAN-D4": 44.2, "CCSD(T)": 31.1, "range": "23.2 kJ/mol, 71% of their mean size", "signs": "agree"}, "of_which_zero_point_kJ_mol": 0.8, "reaction_entropy_at_298_K_J_mol_K": 15.2, "ωB97M-V_reaction_free_energy_at_1_bar_kJ_mol": {"100 °C": 15.6, "200 °C": 14.3, "300 °C": 13.2, "400 °C": 12.0}, "paths": [{"whole_spin": "singlet", "tries": 240, "path": "The lowest found, which DFT didn't confirm whole, so it has no rate. A lower one may exist.", "stages": [{"saddle_between": "an intermediate that of the reacting bonds has only the old Mo–Br and the new Mo–Si and the products' complex, by descents in DFT", "imaginary_mode_cm-1": "152i", "enthalpy_over_the_free_reactants_at_298_K_kJ_mol": {"ωB97M-V": 116.4, "PW6B95-D3(BJ)": 113.1, "PBE0-D3(BJ)": 115.3, "r²SCAN-D4": 133.7, "CCSD(T)": 126.6, "range": "20.6 kJ/mol, 17% of their mean size", "signs": "agree"}, "of_which_zero_point_kJ_mol": 7.8, "entropy_at_298_K_J_mol_K": -170.1, "parting": ["Mo–Br 2.63 Å, order 0.61", "Si–Si 2.75 Å, order 0.29"], "forming": ["Mo–Si 2.53 Å, order 0.83", "Si–Br 2.59 Å, order 0.60"], "charge_on_the_first_reactants_atoms_e": -0.21, "structure_Å": "Mo 0.00 0.00 0.00; Br 0.04 1.14 -2.19; Br -1.50 -1.65 -1.39; O 1.58 -0.41 0.37; O -0.56 1.14 1.09; Si -2.08 -3.76 -0.01; H -2.27 -4.47 1.28; H -1.25 -4.59 -0.90; H -3.45 -3.50 -0.50; Si -0.93 -1.79 1.52; H -0.60 -3.11 0.78; H -0.46 -2.10 2.90; H -2.42 -1.84 1.53"}]}], "doubts": ["Some of these results are doubtful; see the notes after them."], "notes_on_the_results": {"doubts": ["In ωB97X-D3(BJ) MoO2(SiH3)Br has a singlet form at least 21 kJ/mol lower, in which a new O–Si bond has formed, so it may not last.", "On the potential the singlet saddle's descent towards the reactants stops in a strained form, about 87 kJ/mol over them. The way between the two wasn't sought, so the barrier may be higher.", "In DFT the singlet path stops at an intermediate, and the rest of the way wasn't followed, so a higher saddle may have been missed."]}, "run_times": ["search over shapes, conformers and spins, with the learned potential OrbMol-v2, 4 runs (5 to 8 atoms): 15 to 26 s each on 4 vCPUs (AMD EPYC, Intel Xeon).", "ωB97X-D3(BJ) relaxations and vibrations, and single points in four functionals, in PySCF, 2 runs (5 to 8 atoms): 280 to 429 s each on 8 vCPUs (AMD EPYC).", "ωB97X-D3(BJ) relaxations and vibrations, and single points in four functionals, in PySCF, 2 runs (5 to 8 atoms): 60 s each on 4 vCPUs (AMD EPYC).", "search for a reaction's path, with the learned potential OrbMol-v2, 2 runs (13 atoms): 448 to 673 s each on 16 vCPUs (AMD EPYC).", "ωB97X-D3(BJ) saddle search and vibrations, and single points in four functionals, in PySCF (13 atoms): 2,382 s on 16 vCPUs (AMD EPYC).", "CCSD(T) in a triple-zeta basis, and MP2 in that and a quadruple-zeta one, in PySCF (13 atoms): 3,951 s on 32 vCPUs (AMD EPYC).", "CCSD(T) in a triple-zeta basis, and MP2 in that and a quadruple-zeta one, in PySCF (5 atoms): 796 s on 8 vCPUs (AMD EPYC).", "CCSD(T) in a triple-zeta basis, and MP2 in that and a quadruple-zeta one, in PySCF, 2 runs (5 to 8 atoms): 31 to 59 s each on 4 vCPUs (AMD EPYC).", "CCSD(T) in a triple-zeta basis, and MP2 in that and a quadruple-zeta one, in PySCF (8 atoms): 616 s on 16 vCPUs (AMD EPYC)."]}